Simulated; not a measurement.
{"material": "P4/nmm BiOCl(001) on R3m BaTiO₃(11-20)", "family": "junctions of semiconductors and insulators", "design": {"substrate": "BaTiO3 R3m", "film": "BiOCl", "fit": 1}, "method": "One abrupt interface between two stoichiometric slabs in vacuum, at 0 K, with the film strained to the substrate. Indices are on the axes of each space group's standard setting. Each crystal was relaxed beforehand in r²SCAN+rVV10 in VASP. The learned potential PET-MAD ranked its faces and endings, and with D3 chose the arrangement, and but for magnetic metals and some other magnets set the film's thinning and inner displacements and each slab's far face, which DFT holds as they are. r²SCAN+rVV10 in our DFT code (PAW, 480 eV, dipole correction) relaxed up to 6 Å on each side of the interface, and the same atoms of each slab alone, for up to three pairs of endings. The values are those of the pair with the highest work of separation less the cost of its two cuts, which is the potential's less what the bare slabs gain in DFT. Band edges are those of the unstrained bulk crystals in HSE06, plus any spin–orbit shift, lined up by the atoms' potentials in each slab's middle, and followed to the interface along any field there. The spin–orbit shifts of BiOCl are HSE06's own, on that build. They're how far the whole zone's edges move, against the mean potential, when the coupling is turned on. The spin–orbit shifts of BaTiO₃ are from r²SCAN in VASP.", "check_against_measurements": {"summary": "The valence offsets were compared with published measurements on 103 pairs, whatever face was measured, and the conduction offsets on 40, many of them derived from measured gaps. They were 0.91 and 0.93 eV off (root mean square). Half of the valence offsets were within 0.38 eV, but 19 missed by over 1 eV, and the worst by 3.9 eV. Sorted afterwards, those with a face that is said to be made neutral by a partly filled plane, or with a warning of a field, did no better than predicting no change, and those with a gap of over 6 eV were about 1.2 eV off. The work and the dipole are unchecked. About a fifth of the library was added after this comparison: most of its magnets, ordered alloys and semimetals, every crystal of over 24 atoms, and those with Pr, Nd or a noble gas.", "properties": {"valence offset": {"bar": "missed, with a mean error in a change of 0.92 eV, against a bar of 0.35 and 1.76 for predicting no change", "least_change_taken_as_resolved": "0.95 eV"}, "conduction offset": {"bar": "missed, with a mean error in a change of 0.70 eV, against a bar of 0.35 and 1.42 for predicting no change", "least_change_taken_as_resolved": "0.95 eV"}}}, "warnings": ["Nothing tests how far the two crystals would react in time, or whether this interface could be grown. Other faces, endings or oxygen contents can give very different values."], "caution": "Some of these results are doubtful; see the notes after them.", "substrate": {"formula": "BaTiO3", "space_group": "R3m", "lattice_lengths_A": [5.654, 5.654, 6.944], "face": "(11-20)", "cells_in_the_ending": 1, "outer_planes_before_relaxing": "O, BaTiO at 1.4 Å, O₂ at 2.8 Å (the cut goes through a plane of O₂, and leaves it partly filled, with O)", "on_the_relaxed_bare_face": "each element's outermost atom lies at a depth of 0.0 Å for O, 1.0 Å for Ba and 1.2 Å for Ti", "hse06_gap_eV": 3.67, "r2scan_rvv10_gap_without_spin_orbit_coupling_eV": 2.6, "spin_orbit_coupling_included": true, "bare_ionisation_energy_eV": 7.01, "bare_electron_affinity_eV": 3.35}, "film": {"formula": "BiOCl", "space_group": "P4/nmm", "lattice_lengths_A": [3.893, 3.893, 7.352], "face": "(001)", "cells_in_the_ending": 1, "outer_planes_before_relaxing": "Cl, Bi at 1.3 Å, O₂ at 2.6 Å", "on_the_relaxed_bare_face": "each element's outermost atom lies at a depth of 0.0 Å for Cl, 1.4 Å for Bi and 2.6 Å for O", "note": "The lattice lengths are the unstrained crystal's, and the bare levels the strained film's.", "hse06_gap_eV": 3.24, "r2scan_rvv10_gap_without_spin_orbit_coupling_eV": 3.0, "spin_orbit_coupling_included": true, "bare_ionisation_energy_eV": 8.24, "bare_electron_affinity_eV": 5.0}, "fit": "3 cells of BiOCl(001) on 2 of BaTiO₃(11-20), with [100] along [1-10-1], in 45.3 Å² and 124 atoms; the film is strained by +2.8% and −3.0% in the plane and +0.4% along its normal", "values": {"valence_offset_eV": -0.84, "conduction_offset_eV": -1.27, "work_of_separation_J_per_m2": 0.42, "shortest_distance_across_A": 3.01, "interface_dipole_eV": 0.38, "alignment": "staggered (type II), with the lower conduction edge in BiOCl and the higher valence edge in BaTiO₃"}, "standard_errors": {}, "definitions": {"valence_offset_eV": "The film's valence edge less the substrate's.", "conduction_offset_eV": "The film's conduction edge less the substrate's.", "work_of_separation_J_per_m2": "The energy to part the interface into two relaxed slabs, with the film still strained.", "shortest_distance_across_A": "The shortest distance between an atom of the substrate and one of the film.", "interface_dipole_eV": "How far joining raises the film's levels against the substrate's, from where a common vacuum level puts them."}, "search": ["the learned potential PET-MAD, with D3's dispersion, relaxed 32 placings, and has a work of separation of 0.53 J/m² for this one", "BaTiO₃ ends, before relaxing and in one cell of its face, in O, BaTiO at 1.4 Å, O₂ at 2.8 Å (the cut goes through a plane of O₂, and leaves it partly filled, with O)", "BiOCl ends, before relaxing and in one cell of its face, in Cl, Bi at 1.3 Å, O₂ at 2.6 Å"], "other_endings": [], "bonding": "shortest distance across 3.01 Å (Cl–O, the film's atom first); contacts within 1.17 times their covalent radii and 0.7 Å of both atoms' shortest: Cl–Ba 6.6 per nm² at 3.15–3.68 Å", "structure": {"cell_A": [[4.002, 0.0, 0.0], [0.031, 11.329, 0.0], [0.0, 0.0, 56.0]], "symbols": "O Ba Ti O O O Ba Ti O O O Ba Ti O O O Ba Ti O O O Ba Ti O O O Ba Ti O O O Ba Ti O O O Ba Ti O O O Ba Ti O O O Ba Ti O O O Ba Ti O O O Ba Ti O O O Ba Ti O O O Ba Ti O O Cl Bi O O Bi Cl Cl Bi O O Bi Cl Cl Bi O O Bi Cl Cl Bi O O Bi Cl Cl Bi O O Bi Cl Cl Bi O O Bi Cl Cl Bi O O Bi Cl Cl Bi O O Bi Cl Cl Bi O O Bi Cl", "substrate_atoms": 70, "positions_from_the_learned_potential_A": [[1.98, 4.23, 7.32], [4.0, 5.64, 8.35], [2.0, 3.03, 8.57], [3.96, 2.67, 8.49], [1.97, 4.16, 9.98], [1.96, 1.24, 9.83], [4.01, 2.82, 11.35], [2.06, 0.08, 11.29], [3.94, 5.61, 11.29], [1.96, 1.34, 12.71], [1.97, 4.17, 12.75], [4.01, 5.66, 14.14], [2.05, 2.89, 14.14], [3.94, 2.77, 14.14], [1.97, 4.17, 15.54], [1.96, 1.34, 15.57], [4.01, 2.83, 16.97], [2.04, 0.05, 16.97], [3.95, 5.6, 16.97], [1.96, 1.34, 18.37], [1.97, 4.17, 18.4], [4.01, 5.66, 19.8], [2.05, 2.89, 19.8], [3.94, 2.77, 19.8], [1.97, 4.16, 21.15], [1.96, 1.35, 21.26], [4.0, 2.83, 22.59], [2.06, 0.09, 22.69], [3.96, 5.61, 22.63], [1.97, 1.23, 24.14], [1.98, 4.18, 23.95], [3.99, 5.62, 25.6], [1.99, 3.02, 25.35], [3.97, 2.71, 25.35], [1.98, 4.14, 26.67], [1.99, 9.9, 7.32], [4.01, 11.31, 8.35], [2.02, 8.7, 8.57], [3.98, 8.33, 8.49], [1.99, 9.82, 9.98], [1.97, 6.91, 9.83], [4.02, 8.49, 11.35], [2.07, 5.74, 11.29], [3.96, 11.28, 11.29], [1.98, 7.0, 12.71], [1.98, 9.83, 12.75], [4.03, 11.33, 14.14], [2.06, 8.55, 14.14], [3.96, 8.44, 14.14], [1.98, 9.83, 15.54], [1.98, 7.0, 15.57], [4.02, 8.49, 16.97], [2.05, 5.72, 16.97], [3.96, 11.27, 16.97], [1.98, 7.0, 18.37], [1.98, 9.83, 18.4], [4.03, 11.33, 19.8], [2.06, 8.55, 19.8], [3.96, 8.44, 19.8], [1.98, 9.82, 21.15], [1.98, 7.01, 21.25], [4.01, 8.5, 22.59], [2.04, 5.76, 22.66], [3.95, 11.28, 22.64], [1.99, 6.91, 24.11], [1.98, 9.8, 23.91], [3.97, 0.04, 25.76], [1.99, 8.71, 25.35], [4.0, 8.34, 25.43], [2.0, 9.95, 26.57], [1.98, 3.84, 48.68], [3.97, 1.95, 47.3], [3.98, 3.85, 46.02], [1.97, 1.96, 46.08], [1.98, 3.85, 44.8], [3.98, 1.95, 43.45], [1.98, 3.84, 41.27], [3.98, 1.95, 39.93], [3.98, 3.84, 38.64], [1.98, 1.95, 38.69], [1.98, 3.84, 37.41], [3.98, 1.95, 36.07], [1.98, 3.84, 33.88], [3.97, 1.98, 32.54], [3.98, 3.83, 31.19], [1.97, 1.98, 31.29], [1.98, 3.85, 29.99], [3.98, 1.82, 28.57], [1.97, 0.07, 48.68], [3.99, 9.51, 47.3], [3.97, 0.07, 46.02], [1.99, 9.51, 46.08], [1.97, 0.07, 44.8], [4.0, 9.51, 43.45], [1.97, 0.06, 41.27], [4.0, 9.5, 39.93], [3.97, 0.06, 38.64], [2.0, 9.51, 38.69], [1.97, 0.07, 37.41], [4.0, 9.51, 36.07], [1.97, 0.06, 33.88], [3.99, 9.52, 32.64], [3.98, 0.07, 31.31], [1.99, 9.51, 31.4], [1.97, 0.03, 30.1], [3.99, 9.48, 28.83], [1.99, 7.62, 48.68], [3.98, 5.73, 47.3], [3.99, 7.62, 46.02], [1.98, 5.73, 46.08], [1.99, 7.62, 44.8], [3.99, 5.73, 43.45], [1.99, 7.62, 41.27], [3.99, 5.73, 39.93], [3.99, 7.62, 38.64], [1.99, 5.73, 38.69], [1.99, 7.62, 37.41], [3.99, 5.73, 36.07], [1.99, 7.62, 33.88], [3.99, 5.7, 32.56], [3.99, 7.62, 31.34], [1.99, 5.69, 31.32], [1.98, 7.66, 30.13], [3.99, 5.84, 28.72]], "relaxed_positions_A": [[1.98, 4.23, 7.32], [4.0, 5.64, 8.35], [2.0, 3.03, 8.57], [3.96, 2.67, 8.49], [1.97, 4.16, 9.98], [1.96, 1.24, 9.83], [4.01, 2.82, 11.35], [2.06, 0.08, 11.29], [3.94, 5.61, 11.29], [1.96, 1.34, 12.71], [1.97, 4.17, 12.75], [4.01, 5.66, 14.14], [2.05, 2.89, 14.14], [3.94, 2.77, 14.14], [1.97, 4.17, 15.54], [1.96, 1.34, 15.57], [4.01, 2.83, 16.97], [2.04, 0.05, 16.97], [3.95, 5.6, 16.97], [1.96, 1.34, 18.37], [1.97, 4.17, 18.4], [4.01, 5.66, 19.8], [2.05, 2.89, 19.8], [3.94, 2.77, 19.8], [1.97, 4.16, 21.18], [1.96, 1.35, 21.27], [4.0, 2.81, 22.6], [2.06, 0.07, 22.66], [3.95, 5.6, 22.64], [1.96, 1.22, 24.13], [1.97, 4.17, 24.0], [4.0, 5.59, 25.54], [2.0, 2.99, 25.37], [3.97, 2.68, 25.37], [1.97, 4.09, 26.72], [1.99, 9.9, 7.32], [4.01, 11.31, 8.35], [2.02, 8.7, 8.57], [3.98, 8.33, 8.49], [1.99, 9.82, 9.98], [1.97, 6.91, 9.83], [4.02, 8.49, 11.35], [2.07, 5.74, 11.29], [3.96, 11.28, 11.29], [1.98, 7.0, 12.71], [1.98, 9.83, 12.75], [4.03, 11.33, 14.14], [2.06, 8.55, 14.14], [3.96, 8.44, 14.14], [1.98, 9.83, 15.54], [1.98, 7.0, 15.57], [4.02, 8.49, 16.97], [2.05, 5.72, 16.97], [3.96, 11.27, 16.97], [1.98, 7.0, 18.37], [1.98, 9.83, 18.4], [4.03, 11.33, 19.8], [2.06, 8.55, 19.8], [3.96, 8.44, 19.8], [1.98, 9.83, 21.17], [1.98, 7.01, 21.26], [4.01, 8.48, 22.6], [2.06, 5.74, 22.64], [3.95, 11.27, 22.65], [1.98, 6.9, 24.11], [1.98, 9.79, 23.94], [3.98, -0.02, 25.63], [2.0, 8.68, 25.36], [3.99, 8.32, 25.44], [2.0, 9.92, 26.59], [1.98, 3.83, 48.65], [3.97, 1.94, 47.27], [3.98, 3.83, 45.98], [1.97, 1.94, 46.04], [1.97, 3.83, 44.76], [3.97, 1.94, 43.42], [1.98, 3.82, 41.23], [3.97, 1.93, 39.9], [3.98, 3.82, 38.61], [1.97, 1.94, 38.66], [1.98, 3.82, 37.37], [3.97, 1.94, 36.03], [1.98, 3.82, 33.84], [3.97, 1.96, 32.45], [3.98, 3.81, 31.11], [1.97, 1.96, 31.22], [1.98, 3.83, 29.87], [3.97, 1.8, 28.55], [1.97, 0.05, 48.65], [3.99, 9.49, 47.27], [3.97, 0.05, 45.98], [1.99, 9.49, 46.04], [1.96, 0.05, 44.76], [3.99, 9.49, 43.42], [1.97, 0.05, 41.23], [3.99, 9.49, 39.9], [3.97, 0.05, 38.61], [1.99, 9.49, 38.66], [1.97, 0.05, 37.37], [3.99, 9.49, 36.03], [1.97, 0.05, 33.84], [3.99, 9.5, 32.59], [3.97, 0.05, 31.25], [1.99, 9.5, 31.36], [1.96, 0.0, 30.02], [3.99, 9.46, 28.8], [1.99, 7.6, 48.65], [3.98, 5.71, 47.27], [3.99, 7.6, 45.98], [1.98, 5.72, 46.04], [1.98, 7.6, 44.76], [3.98, 5.71, 43.42], [1.99, 7.6, 41.23], [3.98, 5.71, 39.9], [3.99, 7.6, 38.61], [1.98, 5.71, 38.66], [1.99, 7.6, 37.37], [3.98, 5.71, 36.03], [1.99, 7.6, 33.84], [3.98, 5.67, 32.47], [3.99, 7.6, 31.29], [1.98, 5.67, 31.25], [1.99, 7.64, 30.07], [3.98, 5.84, 28.68]], "largest_force_eV_per_A": 0.06}, "notes_on_the_results": {"warnings": ["BaTiO₃'s bare levels, and so the dipole, are those of its partly filled plane, and may be far from a real surface's. So may the line-up, where the crystals hardly bond.", "The comparison with measurements had no search of the whole zone, and took every spin–orbit shift from r²SCAN, so it doesn't test how the edges of BiOCl are found here."]}, "run_times": ["structure search with the learned potential PET-MAD and D3 (124 atoms): 246 s on 16 vCPUs (AMD EPYC).", "r²SCAN+rVV10 potentials and edges of a bulk crystal in our DFT code, 2 runs (5 to 6 atoms): 4 to 8 s each on 16 vCPUs (AMD EPYC, Intel Xeon).", "HSE06 band edges of a bulk crystal in our DFT code, 2 runs (5 to 6 atoms): 6 s each on 16 vCPUs (AMD EPYC).", "r²SCAN+rVV10 relaxation of a slab in our DFT code, 3 runs (54 to 124 atoms): 25 to 546 s each on 16 vCPUs (AMD EPYC).", "r²SCAN+rVV10 single point of a slab in our DFT code, 3 runs (54 to 124 atoms): 30 to 184 s each on 16 vCPUs (AMD EPYC, Intel Xeon).", "HSE06 band edges of BaTiO₃, at listed points and over the zone, in our DFT code (5 atoms): 9 s on 16 vCPUs (AMD EPYC).", "HSE06 band edges of BiOCl, at listed points and over the zone, in our DFT code (6 atoms): 12 s on 16 vCPUs (AMD EPYC).", "HSE06 band edges of BiOCl over the zone, without and with spin–orbit coupling, each started from r²SCAN, in our DFT code (6 atoms): 32 s on 16 vCPUs (Intel Xeon)."]}